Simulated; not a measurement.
{"material": "Fm-3m NiSi₂(110) on Pm-3m LaAlO₃(110)", "family": "metals on semiconductors and insulators", "design": {"substrate": "LaAlO3 Pm-3m", "film": "NiSi2", "fit": 1}, "method": "One abrupt interface between two stoichiometric slabs in vacuum, at 0 K, with the film strained to the substrate. Indices are on the axes of each space group's standard setting. Each crystal was relaxed beforehand in r²SCAN+rVV10 in VASP. The learned potential PET-MAD ranked its faces and endings, and with D3 chose the arrangement, and but for magnetic metals and some other magnets set the film's thinning and inner displacements and each slab's far face, which DFT holds as they are. r²SCAN+rVV10 in our DFT code (PAW, 480 eV, dipole correction) relaxed up to 6 Å on each side of the interface, and the same atoms of each slab alone, for up to three pairs of endings. The values are those of the pair with the highest work of separation less the cost of its two cuts, which is the potential's less what the bare slabs gain in DFT. Band edges are those of the unstrained bulk crystals in HSE06, plus any spin–orbit shift from r²SCAN in VASP, lined up by the atoms' potentials in each slab's middle, and followed to the interface along any field there.", "check_against_measurements": {"summary": "The barriers were compared with published measurements on 249 pairs, whatever face was measured and with a pair's two barriers related by its measured gap, and were 0.45 eV off for electrons and 0.53 for holes (root mean square), with the largest misses on wide gaps. Their differences between two substrates under one metal beat predicting none, though for electrons only narrowly without the gaps of over 5 eV, but those between two metals on one substrate didn't: they were 0.44 eV off against 0.38, though 70% of those measured at 0.2 eV or more had the right sign. The works were compared with those of 62 pairs, mostly from liquid drops on ceramics or glass and then raised by 28% (the median by which the solid metals' calculated surface energies exceed their liquids' measured surface tensions), and were 0.76 J/m² too high on average, most of all on nitrides, SiC and diamond, and their differences were worse than predicting none (1.04 against 0.54 J/m²). The dipole is unchecked. Where two metals' barriers were calculated to differ by 0.65 eV or more, the measured difference was typically a third of that, so a ranking of metals is the calculation's, and may not hold in real contacts. The 25 electron barriers that were calculated at 0.6 eV or less, with 1.5 eV or more for holes, were 0.5 eV too low on average. About a fifth of the library was added after this comparison: most of its magnets, ordered alloys and semimetals, every crystal of over 24 atoms, and those with Pr, Nd or a noble gas. Eleven electron barriers with those metals, seven of them Cr's, were then 0.77 eV off, or 0.43 without Cr on BN, which was 2.2 eV too low. Three more were stopped unfinished.", "properties": {"electron barrier": {"bar": "missed, with an error in a change of substrate of 0.63 eV, against a bar of 0.40 and 1.31 for predicting no change", "least_change_taken_as_resolved": "0.65 eV"}, "hole barrier": {"bar": "missed, with an error in a change of substrate of 0.80 eV, against a bar of 0.40 and 1.71 for predicting no change", "least_change_taken_as_resolved": "0.8 eV"}}, "failed": {"a barrier's change between two metals on one substrate": "an error of 0.44 eV, against a bar of 0.40 and 0.38 for predicting no change", "work of separation": "an error in a change of 1.04 J/m², against a bar of 0.45 and 0.54 for predicting no change"}}, "known_limit": "Against measurements of liquid metals on crystals with a gap, this method's works of separation did worse than predicting no change. They are those of ideal, clean faces, and can be many times the measured ones, above all on diamond, SiC and nitrides.", "warnings": ["Nothing tests how far the two crystals would react in time, or whether this interface could be grown. Other faces, endings or oxygen contents can give very different values."], "caution": "Some of these results are doubtful; see the notes after them.", "substrate": {"formula": "LaAlO3", "space_group": "Pm-3m", "lattice_lengths_A": [3.775, 3.775, 3.775], "face": "(110)", "cells_in_the_ending": 1, "outer_planes_before_relaxing": "O, LaAlO at 1.3 Å, O₂ at 2.7 Å (the cut goes through a plane of O₂, and leaves it partly filled, with O)", "on_the_relaxed_bare_face": "each element's outermost atom lies at a depth of 0.0 Å for O, 0.9 Å for La and 1.1 Å for Al", "hse06_gap_eV": 4.87, "r2scan_rvv10_gap_without_spin_orbit_coupling_eV": 4.0, "spin_orbit_coupling_included": true, "bare_ionisation_energy_eV": 7.39, "bare_electron_affinity_eV": 2.52}, "film": {"formula": "NiSi2", "space_group": "Fm-3m", "lattice_lengths_A": [5.375, 5.375, 5.375], "face": "(110)", "cells_in_the_ending": 1, "outer_planes_before_relaxing": "NiSi₂, NiSi₂ at 1.9 Å", "on_the_relaxed_bare_face": "each element's outermost atom lies at a depth of 0.0 Å for Si and 0.1 Å for Ni", "note": "The lattice lengths are the unstrained crystal's, and the bare levels the strained film's.", "bare_work_function_eV": 4.67}, "fit": "1 cell of NiSi₂(110) on 1 of LaAlO₃(110), with [1-10] along [001], in 20.2 Å² and 56 atoms; the film is strained by −0.7% and −0.7% in the plane and +0.7% along its normal", "values": {"electron_barrier_eV": 1.28, "hole_barrier_eV": 3.59, "work_of_separation_J_per_m2": 1.55, "shortest_distance_across_A": 1.69, "interface_dipole_eV": 0.87}, "standard_errors": {}, "definitions": {"electron_barrier_eV": "The substrate's conduction edge less the Fermi level.", "hole_barrier_eV": "The Fermi level less the substrate's valence edge.", "work_of_separation_J_per_m2": "The energy to part the interface into two relaxed slabs, with the film still strained.", "shortest_distance_across_A": "The shortest distance between an atom of the substrate and one of the film.", "interface_dipole_eV": "How far joining raises the film's levels against the substrate's, from where a common vacuum level puts them."}, "search": ["the learned potential PET-MAD, with D3's dispersion, relaxed 32 placings, and has a work of separation of 1.73 J/m² for this one", "LaAlO₃ ends, before relaxing and in one cell of its face, in O, LaAlO at 1.3 Å, O₂ at 2.7 Å (the cut goes through a plane of O₂, and leaves it partly filled, with O)", "NiSi₂ ends, before relaxing and in one cell of its face, in NiSi₂, NiSi₂ at 1.9 Å"], "other_endings": [], "bonding": "shortest distance across 1.69 Å (Si–O, the film's atom first); contacts within 1.17 times their covalent radii and 0.7 Å of both atoms' shortest: Si–O 5.0 per nm² at 1.69 Å, Ni–La 5.0 per nm² at 3.06 Å, Si–La 9.9 per nm² at 3.59 Å", "structure": {"cell_A": [[3.775, 0.0, 0.0], [0.0, 5.338, 0.0], [0.0, 0.0, 44.8]], "symbols": "O La Al O O O La Al O O O La Al O O O La Al O O O La Al O O O La Al O O O La Al O O Ni Si Si Ni Si Si Ni Si Si Ni Si Si Ni Si Si Ni Si Si Ni Si Si", "substrate_atoms": 35, "positions_from_the_learned_potential_A": [[1.89, 4.32, 6.79], [0.0, 5.28, 7.75], [1.89, 2.82, 7.86], [0.0, 2.53, 7.69], [1.89, 1.28, 9.0], [1.89, 3.9, 9.31], [3.77, 2.65, 10.5], [1.89, 0.0, 10.47], [0.0, 0.02, 10.47], [1.89, 4.06, 11.88], [1.89, 1.38, 11.76], [0.0, 0.0, 13.15], [1.89, 2.67, 13.15], [0.0, 2.67, 13.15], [1.89, 1.33, 14.48], [1.89, 4.0, 14.48], [0.0, 2.67, 15.82], [1.89, 0.0, 15.82], [0.0, 0.0, 15.82], [1.89, 4.0, 17.15], [1.89, 1.33, 17.15], [0.0, 0.0, 18.49], [1.89, 2.67, 18.49], [0.0, 2.67, 18.49], [1.89, 1.37, 19.88], [1.89, 4.03, 19.79], [3.77, 2.67, 21.13], [1.89, 5.32, 21.15], [0.0, 0.01, 21.16], [1.89, 3.92, 22.39], [1.89, 1.2, 22.64], [3.77, 0.0, 23.82], [1.89, 2.68, 23.77], [0.0, 2.59, 23.73], [1.89, 4.1, 24.92], [0.01, 0.32, 37.9], [1.9, 4.24, 38.01], [1.89, 1.74, 38.01], [1.89, 2.99, 35.95], [0.01, 1.65, 36.1], [0.0, 4.32, 36.11], [0.0, 0.31, 34.15], [1.89, 4.33, 34.14], [1.89, 1.64, 34.15], [1.89, 2.98, 32.26], [0.0, 1.64, 32.26], [0.0, 4.33, 32.26], [0.0, 0.31, 30.39], [1.89, 4.3, 30.34], [1.89, 1.65, 30.35], [1.89, 2.98, 28.43], [0.0, 1.68, 28.49], [0.0, 4.28, 28.5], [3.77, 0.33, 26.82], [1.89, 4.42, 26.58], [1.89, 1.54, 26.47]], "relaxed_positions_A": [[1.89, 4.32, 6.79], [0.0, 5.28, 7.75], [1.89, 2.82, 7.86], [0.0, 2.53, 7.69], [1.89, 1.28, 9.0], [1.89, 3.9, 9.31], [3.77, 2.65, 10.5], [1.89, 0.0, 10.47], [0.0, 0.02, 10.47], [1.89, 4.06, 11.88], [1.89, 1.38, 11.76], [0.0, 0.0, 13.15], [1.89, 2.67, 13.15], [0.0, 2.67, 13.15], [1.89, 1.33, 14.48], [1.89, 4.0, 14.48], [0.0, 2.67, 15.82], [1.89, 0.0, 15.82], [0.0, 0.0, 15.82], [1.89, 4.0, 17.15], [1.89, 1.33, 17.15], [0.0, 0.0, 18.49], [1.89, 2.67, 18.49], [0.0, 2.67, 18.49], [1.89, 1.37, 19.87], [1.89, 4.04, 19.78], [3.78, 2.67, 21.16], [1.89, 5.32, 21.16], [0.0, 0.01, 21.15], [1.89, 3.92, 22.4], [1.89, 1.22, 22.63], [3.78, -0.0, 23.84], [1.89, 2.7, 23.78], [0.0, 2.61, 23.72], [1.89, 4.13, 24.95], [0.0, 0.29, 37.99], [1.89, 4.21, 38.1], [1.89, 1.71, 38.1], [1.89, 2.96, 36.04], [0.0, 1.62, 36.19], [0.0, 4.29, 36.19], [0.0, 0.29, 34.24], [1.89, 4.3, 34.23], [1.89, 1.61, 34.23], [1.89, 2.96, 32.35], [-0.0, 1.61, 32.34], [0.0, 4.3, 32.35], [0.0, 0.29, 30.49], [1.89, 4.29, 30.41], [1.89, 1.65, 30.39], [1.89, 2.99, 28.47], [0.0, 1.69, 28.59], [0.0, 4.3, 28.53], [3.78, 0.37, 26.88], [1.89, 4.45, 26.6], [1.89, 1.55, 26.47]], "largest_force_eV_per_A": 0.013}, "notes_on_the_results": {"warnings": ["LaAlO₃'s bare levels, and so the dipole, are those of its partly filled plane, and may be far from a real surface's. So may the line-up, where the crystals hardly bond."]}, "run_times": ["structure search with the learned potential PET-MAD and D3 (56 atoms): 146 s on 16 vCPUs (AMD EPYC).", "r²SCAN+rVV10 potentials and edges of a bulk crystal in our DFT code (5 atoms): 4 s on 16 vCPUs (AMD EPYC).", "HSE06 band edges of a bulk crystal in our DFT code (5 atoms): 5 s on 16 vCPUs (AMD EPYC).", "r²SCAN+rVV10 relaxation of a slab in our DFT code, 3 runs (21 to 56 atoms): 31 to 88 s each on 16 vCPUs (AMD EPYC).", "r²SCAN+rVV10 single point of a slab in our DFT code, 3 runs (21 to 56 atoms): 12 to 113 s each on 16 vCPUs (AMD EPYC)."]}